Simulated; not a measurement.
{"formula": "Y8CuIn3", "space_group": "P6_3mc", "property": "Bader charges", "method": {"name": "r²SCAN, with Bader's analysis of the density", "program": "our DFT code", "known_error": "In our tests on over 100 crystals, our DFT code's and VASP's mean charges of an element differed by 0.01 e in the median, and by about 0.3 e at most, in perchlorates, where our DFT code's match a calculation with all the electrons."}, "notes": ["Sites are numbered by element in the order of the structure's list, and are given only where an element's atoms differ by 0.05 e or more.", "A Bader charge is not an oxidation state: in a salt it's usually smaller, and in an alloy it also counts how the atoms share the space.", "Our own script averages the atoms' charges, and gives any maximum of the density on a bond between two like atoms of a non-metal or metalloid to those atoms.", "Electrons between the atoms, as in an electride, count as an atom's unless the density has a maximum there.", "The remaining notes are on the crystal's structure and ground state.", "r²SCAN can give a metal moments that are too large, or that the real one lacks, and can choose the wrong order."], "caution": "The crystal's structure or ground state is in some doubt; see the notes after the results.", "values": {"mean_charges_e": {"Y": 1.26, "Cu": -2.71, "In": -2.46}, "charges_of_unlike_sites_e": {"Y1": 1.24, "Y2": 1.32, "Y3": 1.29, "Y4": 1.22}, "mean_basin_volumes_Å3": {"Y": 20.4, "Cu": 36.2, "In": 44.4}}, "structure": {"cell": {"a": 10.561, "c": 6.887}, "sites": [["Y", "2a", 0, 0, 0], ["Y", "2b", "1/3", "2/3", 0.1095], ["Y", "6c", 0.174, 0.826, 0.7682], ["Y", "6c", 0.4719, 0.5281, 0.4811], ["Cu", "2b", "1/3", "2/3", 0.7109], ["In", "6c", 0.165, 0.835, 0.2437]], "relaxed_in": "r²SCAN", "starting_structure": "a guess, made by putting other elements into another crystal's structure, and relaxing or resizing it with learned potentials"}, "ground_state": {"method": "r²SCAN", "program": "our DFT code", "energy_above_hull_meV_per_atom": 0, "magnetic_order": "antiferromagnetic", "kind_of_order_is_decided_in_this_method": false}, "notes_on_the_results": {"notes": ["The remaining notes are on the crystal's structure and ground state.", "The magnetic order is undecided, since the lowest states are too close to rank with confidence."]}, "run_times": {"this_property": ["Our DFT code, r²SCAN single point with Bader charges (48 atoms, 126 k-points, spin-polarised): 87 min on 16 vCPUs (Intel Xeon)."]}}